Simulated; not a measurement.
{"formula": "CsGd3CCl6", "space_group": "C2/m", "property": "altermagnetism and spin splitting", "method": {"name": "r²SCAN+rVV10", "program": "dft", "known_error": "Its classing of a given order agreed with a second analysis for all 137 antiferromagnets in our tests, so it is as sure as the calculated order and structure."}, "notes": ["These values belong to the calculated collinear order, which may well not be the real one, and another order would have others.", "The remaining notes are on the crystal's structure and ground state.", "r²SCAN+rVV10 can choose the wrong magnetic order, or give one to a crystal that really has none."], "caution": "The crystal's structure or ground state is in some doubt; see the notes after the results.", "values": {"is_altermagnet": false, "largest_spin_moment_within_a_sphere_μB": 7.0}, "structure": {"cell": {"a": 8.298, "b": 16.56, "c": 8.479, "beta": 91.87}, "sites": [["Cs", "4g", 0, 0.1585, 0], ["Gd", "4h", 0, 0.3234, 0.5], ["Gd", "4i", 0.2296, 0, 0.585], ["Gd", "4i", 0.4138, 0, 0.2302], ["C", "4h", 0, 0.457, 0.5], ["Cl", "4i", 0.0915, 0, 0.2878], ["Cl", "4i", 0.2895, 0, 0.9055], ["Cl", "8j", 0.1079, 0.3357, 0.8135], ["Cl", "8j", 0.1853, 0.1661, 0.604]], "relaxed_in": "r²SCAN+rVV10", "starting_structure": "a guess, made by putting other elements into another crystal's structure, and relaxing or resizing it with learned potentials"}, "ground_state": {"method": "r²SCAN+rVV10", "program": "dft", "energy_above_hull_meV_per_atom": 0, "magnetic_order": "antiferromagnetic", "kind_of_order_is_decided_in_this_method": false}, "notes_on_the_results": {"notes": ["In the calculated order, spins are parallel out to 3.30 Å, and opposed in all of the Gd2–Gd3 pairs at 3.42 Å and in half of the Gd1–Gd3 pairs at 3.77 Å. An element's sites are numbered as they come in the structure. The real crystal's pattern can be another.", "It isn't an altermagnet, since an inversion takes one spin's atoms to the other's, which makes the two spins' bands the same at every k-point. None of the orders that were searched is one.", "The remaining notes are on the crystal's structure and ground state.", "The crystal's relaxation moved far from the starting structure.", "The crystal's relaxation began in space group P-1 with 22 atoms in the primitive cell, and ended within 0.03 Å of the higher symmetry of space group C2/m.", "The magnetic order is undecided, since the lowest states are too close to rank with confidence.", "At its size, the gap in r²SCAN+rVV10 is typically 20 to 40% too narrow, by our tests, and can be under half the real one."]}}